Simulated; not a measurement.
{"material": "I4/mcm Ni₂B(101) on Cc BiScO₃(010)", "family": "metals on semiconductors and insulators", "design": {"substrate": "BiScO3", "film": "Ni2B", "fit": 1}, "method": "One abrupt interface between two stoichiometric slabs in vacuum, at 0 K, with the film strained to the substrate. Indices are on the axes of each space group's standard setting. Each crystal was relaxed beforehand in r²SCAN+rVV10 in VASP. The learned potential PET-MAD ranked its faces and endings, and with D3 chose the arrangement, and but for magnetic metals and some other magnets set the film's thinning and inner displacements and each slab's far face, which DFT holds as they are. r²SCAN+rVV10 in our DFT code (PAW, 480 eV, dipole correction) relaxed up to 6 Å on each side of the interface, and the same atoms of each slab alone, for up to three pairs of endings. The values are those of the pair with the highest work of separation less the cost of its two cuts, which is the potential's less what the bare slabs gain in DFT. Band edges are those of the unstrained bulk crystals in HSE06, plus any spin–orbit shift from r²SCAN in VASP, lined up by the atoms' potentials in each slab's middle, and followed to the interface along any field there.", "check_against_measurements": {"summary": "The barriers were compared with published measurements on 249 pairs, whatever face was measured and with a pair's two barriers related by its measured gap, and were 0.45 eV off for electrons and 0.53 for holes (root mean square), with the largest misses on wide gaps. Their differences between two substrates under one metal beat predicting none, though for electrons only narrowly without the gaps of over 5 eV, but those between two metals on one substrate didn't: they were 0.44 eV off against 0.38, though 70% of those measured at 0.2 eV or more had the right sign. The works were compared with those of 62 pairs, mostly from liquid drops on ceramics or glass and then raised by 28% (the median by which the solid metals' calculated surface energies exceed their liquids' measured surface tensions), and were 0.76 J/m² too high on average, most of all on nitrides, SiC and diamond, and their differences were worse than predicting none (1.04 against 0.54 J/m²). The dipole is unchecked. Where two metals' barriers were calculated to differ by 0.65 eV or more, the measured difference was typically a third of that, so a ranking of metals is the calculation's, and may not hold in real contacts. The 25 electron barriers that were calculated at 0.6 eV or less, with 1.5 eV or more for holes, were 0.5 eV too low on average. About a fifth of the library was added after this comparison: most of its magnets, ordered alloys and semimetals, every crystal of over 24 atoms, and those with Pr, Nd or a noble gas. Eleven electron barriers with those metals, seven of them Cr's, were then 0.77 eV off, or 0.43 without Cr on BN, which was 2.2 eV too low. Three more were stopped unfinished.", "properties": {"electron barrier": {"bar": "missed, with an error in a change of substrate of 0.63 eV, against a bar of 0.40 and 1.31 for predicting no change", "least_change_taken_as_resolved": "0.65 eV"}, "hole barrier": {"bar": "missed, with an error in a change of substrate of 0.80 eV, against a bar of 0.40 and 1.71 for predicting no change", "least_change_taken_as_resolved": "0.8 eV"}}, "failed": {"a barrier's change between two metals on one substrate": "an error of 0.44 eV, against a bar of 0.40 and 0.38 for predicting no change", "work of separation": "an error in a change of 1.04 J/m², against a bar of 0.45 and 0.54 for predicting no change"}}, "known_limit": "Against measurements of liquid metals on crystals with a gap, this method's works of separation did worse than predicting no change. They are those of ideal, clean faces, and can be many times the measured ones, above all on diamond, SiC and nitrides.", "warnings": ["Nothing tests how far the two crystals would react in time, or whether this interface could be grown. Other faces, endings or oxygen contents can give very different values."], "caution": "Some of these results are doubtful; see the notes after them.", "substrate": {"formula": "BiScO3", "space_group": "Cc", "lattice_lengths_A": [9.855, 5.791, 10.05], "face": "(010)", "cells_in_the_ending": 1, "outer_planes_before_relaxing": "O₄, Bi₂O₂ at 0.9 Å, Sc₄ at 1.3 Å, Bi₂O₂ at 1.7 Å", "on_the_relaxed_bare_face": "each element's outermost atom lies at a depth of 0.0 Å for Bi, 0.3 Å for O and 1.5 Å for Sc", "hse06_gap_eV": 3.59, "r2scan_rvv10_gap_without_spin_orbit_coupling_eV": 3.1, "spin_orbit_coupling_included": true, "bare_ionisation_energy_eV": 6.53, "bare_electron_affinity_eV": 2.95}, "film": {"formula": "Ni2B", "space_group": "I4/mcm", "lattice_lengths_A": [4.922, 4.922, 4.195], "face": "(101)", "cells_in_the_ending": 1, "outer_planes_before_relaxing": "NiB, Ni at 0.5 Å, NiB at 1.7 Å, Ni at 2.1 Å", "on_the_relaxed_bare_face": "each element's outermost atom lies at a depth of 0.0 Å for Ni and 0.3 Å for B", "note": "The lattice lengths are the unstrained crystal's, and the bare levels the strained film's.", "bare_work_function_eV": 5.0}, "fit": "6 cells of Ni₂B(101) on 1 of BiScO₃(010), with [010] along [100], in 94.0 Å² and 266 atoms; the film is strained by +3.0% and −4.4% in the plane and +1.2% along its normal", "values": {"electron_barrier_eV": 1.09, "hole_barrier_eV": 2.5, "work_of_separation_J_per_m2": 1.73, "shortest_distance_across_A": 1.36, "interface_dipole_eV": 0.96}, "standard_errors": {}, "definitions": {"electron_barrier_eV": "The substrate's conduction edge less the Fermi level.", "hole_barrier_eV": "The Fermi level less the substrate's valence edge.", "work_of_separation_J_per_m2": "The energy to part the interface into two relaxed slabs, with the film still strained.", "shortest_distance_across_A": "The shortest distance between an atom of the substrate and one of the film.", "interface_dipole_eV": "How far joining raises the film's levels against the substrate's, from where a common vacuum level puts them."}, "search": ["the learned potential PET-MAD, with D3's dispersion, relaxed 32 placings, and has a work of separation of 1.77 J/m² for this one", "BiScO₃ ends, before relaxing and in one cell of its face, in O₄, Bi₂O₂ at 0.9 Å, Sc₄ at 1.3 Å, Bi₂O₂ at 1.7 Å", "Ni₂B ends, before relaxing and in one cell of its face, in NiB, Ni at 0.5 Å, NiB at 1.7 Å, Ni at 2.1 Å"], "other_endings": [], "bonding": "shortest distance across 1.36 Å (B–O, the film's atom first); contacts within 1.17 times their covalent radii and 0.7 Å of both atoms' shortest: B–O 2.1 per nm² at 1.36–1.39 Å, Ni–O 4.3 per nm² at 1.85–2.03 Å, Ni–Bi 3.2 per nm² at 2.64–3.08 Å, Ni–Sc 2.1 per nm² at 2.83–3.40 Å", "structure": {"cell_A": [[9.855, 0.0, 0.0], [3.164, 9.539, 0.0], [0.0, 0.0, 44.8]], "symbols": "O O O O O O Bi Bi Sc Sc Sc Sc Bi Bi O O O O O O O O O O O O Bi Bi Sc Sc Sc Sc Bi Bi O O O O O O O O O O O O Bi Bi Sc Sc Sc Sc Bi Bi O O O O O O O O O O O O Bi Bi Sc Sc Sc Sc Bi Bi O O O O O O O O O O O O Bi Bi Sc Sc Sc Sc Bi Bi O O O O O O O O O O O O Bi Bi Sc Sc Sc Sc Bi Bi O O O O O O O O O O O O Bi Bi Sc Sc Sc Sc Bi Bi O O O O O O Ni B Ni Ni B Ni Ni B Ni Ni B Ni Ni B Ni Ni B Ni Ni B Ni Ni B Ni Ni B Ni Ni B Ni Ni B Ni Ni B Ni Ni B Ni Ni B Ni Ni B Ni Ni B Ni Ni B Ni Ni B Ni Ni B Ni Ni B Ni Ni B Ni Ni B Ni Ni B Ni Ni B Ni Ni B Ni Ni B Ni Ni B Ni Ni B Ni Ni B Ni Ni B Ni Ni B Ni Ni B Ni Ni B Ni Ni B Ni Ni B Ni Ni B Ni Ni B Ni Ni B Ni Ni B Ni Ni B Ni Ni B Ni Ni B Ni", "substrate_atoms": 140, "positions_from_the_learned_potential_A": [[7.74, 7.41, 6.75], [2.59, 7.51, 6.8], [5.26, 9.18, 7.11], [6.7, 0.19, 7.08], [3.4, 2.34, 7.54], [6.53, 4.52, 7.8], [7.87, 9.28, 7.6], [4.43, 7.35, 7.64], [4.74, 3.57, 8.26], [7.9, 6.06, 8.12], [1.8, 1.29, 8.2], [11.24, 8.62, 7.94], [7.83, 2.64, 8.34], [11.28, 4.93, 8.46], [9.55, 0.69, 8.44], [10.02, 6.95, 8.53], [3.65, 4.88, 9.27], [9.03, 4.47, 8.94], [5.85, 2.31, 9.34], [1.3, 2.96, 9.46], [3.16, 7.68, 9.53], [7.55, 7.34, 9.69], [10.59, 9.2, 9.95], [2.15, 0.26, 9.91], [8.32, 2.32, 10.5], [11.11, 5.44, 10.58], [9.8, 0.09, 10.5], [9.66, 7.33, 10.65], [9.81, 3.66, 10.91], [3.26, 6.06, 10.95], [6.54, 1.27, 11.0], [6.41, 8.46, 11.03], [3.12, 2.5, 11.28], [6.53, 4.78, 11.38], [4.63, 0.48, 11.39], [5.16, 6.8, 11.43], [8.57, 4.82, 12.18], [3.68, 4.45, 12.2], [1.12, 2.53, 12.21], [6.08, 2.87, 12.26], [7.66, 7.64, 12.59], [2.7, 7.3, 12.64], [5.27, 9.22, 12.65], [6.99, 0.05, 12.67], [3.53, 2.05, 13.47], [6.17, 5.29, 13.48], [4.95, 0.03, 13.52], [4.72, 7.3, 13.54], [4.84, 3.66, 13.84], [8.11, 6.05, 13.86], [1.6, 1.28, 13.88], [11.35, 8.43, 13.9], [8.06, 2.53, 14.21], [1.6, 4.8, 14.22], [9.52, 0.52, 14.27], [10.04, 6.82, 14.27], [3.64, 4.82, 15.08], [8.61, 4.45, 15.1], [6.05, 2.53, 15.11], [1.15, 2.87, 15.15], [2.73, 7.64, 15.49], [7.63, 7.3, 15.53], [10.19, 9.22, 15.54], [2.06, 0.05, 15.56], [8.46, 2.05, 16.37], [11.1, 5.29, 16.37], [0.02, 0.03, 16.42], [9.65, 7.3, 16.43], [9.77, 3.66, 16.74], [3.18, 6.05, 16.76], [6.53, 1.28, 16.78], [6.43, 8.43, 16.8], [3.14, 2.53, 17.1], [6.53, 4.8, 17.12], [4.59, 0.52, 17.17], [5.11, 6.82, 17.17], [8.57, 4.82, 17.97], [3.68, 4.45, 17.99], [1.12, 2.53, 18.01], [6.08, 2.87, 18.05], [7.66, 7.64, 18.38], [2.7, 7.3, 18.43], [5.27, 9.22, 18.44], [6.99, 0.05, 18.46], [3.53, 2.05, 19.26], [6.17, 5.29, 19.27], [4.95, 0.03, 19.31], [4.72, 7.3, 19.33], [4.84, 3.66, 19.64], [8.11, 6.05, 19.66], [1.6, 1.28, 19.67], [11.35, 8.43, 19.69], [8.06, 2.53, 20.0], [1.6, 4.8, 20.01], [9.52, 0.52, 20.06], [10.04, 6.82, 20.06], [3.64, 4.82, 20.87], [8.61, 4.45, 20.89], [6.05, 2.53, 20.9], [1.15, 2.87, 20.95], [2.66, 7.64, 21.32], [7.64, 7.27, 21.37], [10.16, 9.23, 21.33], [2.09, 0.06, 21.35], [8.43, 2.04, 22.15], [11.07, 5.29, 22.15], [0.06, 0.05, 22.23], [9.69, 7.28, 22.19], [9.76, 3.63, 22.51], [3.16, 6.07, 22.6], [6.5, 1.26, 22.6], [6.46, 8.47, 22.62], [3.14, 2.5, 22.79], [6.5, 4.81, 22.72], [4.61, 0.48, 23.02], [5.09, 6.86, 22.92], [8.51, 4.84, 23.63], [3.56, 4.43, 23.76], [1.1, 2.32, 23.57], [5.91, 2.93, 23.61], [7.35, 7.67, 24.45], [2.76, 7.22, 24.34], [5.22, 9.27, 24.21], [6.97, 0.14, 24.46], [3.4, 2.07, 25.0], [6.15, 5.26, 24.91], [4.77, 0.25, 25.35], [4.94, 7.35, 25.11], [4.85, 3.69, 25.2], [8.13, 6.0, 25.2], [1.43, 1.37, 25.35], [11.33, 8.33, 25.4], [8.1, 2.0, 25.87], [11.38, 5.05, 26.02], [9.55, 0.3, 25.62], [10.04, 6.68, 25.44], [4.26, 4.75, 27.01], [8.36, 4.73, 26.83], [5.79, 2.24, 26.21], [10.37, 3.04, 26.08], [8.3, 4.12, 38.05], [6.55, 2.8, 37.82], [5.83, 4.69, 37.63], [4.88, 2.75, 36.56], [6.46, 1.49, 36.3], [7.39, 3.37, 36.01], [5.79, 4.57, 34.89], [6.75, 6.45, 34.67], [5.6, 1.99, 34.39], [7.31, 3.23, 33.32], [6.65, 5.14, 33.04], [4.91, 3.85, 32.8], [5.51, 1.87, 31.68], [6.46, 3.72, 31.43], [5.79, 5.63, 31.16], [4.81, 3.72, 29.99], [6.36, 2.42, 29.83], [7.32, 4.28, 29.58], [5.72, 5.62, 28.44], [6.2, 0.87, 28.45], [5.54, 2.67, 27.98], [11.0, 7.3, 38.05], [9.24, 5.98, 37.82], [8.52, 7.87, 37.63], [7.58, 5.93, 36.56], [9.16, 4.67, 36.3], [10.09, 6.55, 36.01], [8.48, 7.75, 34.89], [6.28, 0.09, 34.67], [8.3, 5.17, 34.39], [10.01, 6.41, 33.32], [9.34, 8.32, 33.04], [7.61, 7.03, 32.8], [8.21, 5.03, 31.67], [9.18, 6.93, 31.45], [8.49, 8.83, 31.19], [7.5, 6.91, 30.17], [9.11, 5.69, 29.87], [9.99, 7.57, 29.57], [8.34, 8.66, 28.3], [8.59, 3.99, 27.95], [8.21, 6.13, 28.11], [0.68, 0.95, 38.05], [11.94, 9.16, 37.82], [8.06, 1.51, 37.63], [10.27, 9.11, 36.56], [11.86, 7.85, 36.3], [9.63, 0.19, 36.01], [8.02, 1.39, 34.89], [8.98, 3.27, 34.67], [11.0, 8.35, 34.39], [9.54, 0.05, 33.32], [8.88, 1.96, 33.04], [7.14, 0.67, 32.8], [10.92, 8.22, 31.68], [8.74, 0.59, 31.47], [8.06, 2.49, 31.17], [7.09, 0.53, 30.22], [11.82, 8.79, 29.75], [9.59, 1.1, 29.57], [7.9, 2.21, 28.48], [11.6, 7.45, 28.27], [10.9, 9.32, 28.01], [3.37, 4.12, 38.05], [1.62, 2.8, 37.82], [10.76, 4.69, 37.63], [9.81, 2.75, 36.56], [1.54, 1.49, 36.3], [2.47, 3.37, 36.01], [10.71, 4.57, 34.89], [11.67, 6.45, 34.67], [0.67, 1.99, 34.39], [2.39, 3.23, 33.32], [1.72, 5.14, 33.04], [9.84, 3.85, 32.8], [10.45, 1.88, 31.66], [1.52, 3.73, 31.39], [10.74, 5.65, 31.16], [9.75, 3.76, 30.03], [1.45, 2.44, 29.75], [2.43, 4.29, 29.48], [10.69, 5.62, 28.49], [1.31, 0.99, 28.29], [10.4, 2.87, 27.95], [6.07, 7.3, 38.05], [4.32, 5.98, 37.82], [3.6, 7.87, 37.63], [2.65, 5.93, 36.56], [4.23, 4.67, 36.3], [5.16, 6.55, 36.01], [3.56, 7.75, 34.89], [1.35, 0.09, 34.67], [3.37, 5.17, 34.39], [5.08, 6.41, 33.32], [4.42, 8.32, 33.04], [2.68, 7.03, 32.8], [3.27, 5.02, 31.64], [4.24, 6.92, 31.43], [3.57, 8.83, 31.18], [2.6, 6.9, 30.11], [4.17, 5.66, 29.8], [5.03, 7.56, 29.56], [3.43, 8.73, 28.24], [3.91, 3.98, 28.11], [3.25, 6.21, 27.95], [5.6, 0.95, 38.05], [7.01, 9.16, 37.82], [3.13, 1.51, 37.63], [5.34, 9.11, 36.56], [6.93, 7.85, 36.3], [4.7, 0.19, 36.01], [3.09, 1.39, 34.89], [4.05, 3.27, 34.67], [6.07, 8.35, 34.39], [4.62, 0.05, 33.32], [3.95, 1.96, 33.04], [2.22, 0.67, 32.8], [5.98, 8.22, 31.67], [3.78, 0.57, 31.47], [3.1, 2.49, 31.16], [2.14, 0.52, 30.14], [6.83, 8.77, 29.73], [4.59, 1.06, 29.6], [2.95, 2.21, 28.38], [6.67, 7.41, 28.31], [5.96, 9.26, 27.93]], "relaxed_positions_A": [[7.74, 7.41, 6.75], [2.59, 7.51, 6.8], [5.26, 9.18, 7.11], [6.7, 0.19, 7.08], [3.4, 2.34, 7.54], [6.53, 4.52, 7.8], [7.87, 9.28, 7.6], [4.43, 7.35, 7.64], [4.74, 3.57, 8.26], [7.9, 6.06, 8.12], [1.8, 1.29, 8.2], [11.24, 8.62, 7.94], [7.83, 2.64, 8.34], [11.28, 4.93, 8.46], [9.55, 0.69, 8.44], [10.02, 6.95, 8.53], [3.65, 4.88, 9.27], [9.03, 4.47, 8.94], [5.85, 2.31, 9.34], [1.3, 2.96, 9.46], [3.16, 7.68, 9.53], [7.55, 7.34, 9.69], [10.59, 9.2, 9.95], [2.15, 0.26, 9.91], [8.32, 2.32, 10.5], [11.11, 5.44, 10.58], [9.8, 0.09, 10.5], [9.66, 7.33, 10.65], [9.81, 3.66, 10.91], [3.26, 6.06, 10.95], [6.54, 1.27, 11.0], [6.41, 8.46, 11.03], [3.12, 2.5, 11.28], [6.53, 4.78, 11.38], [4.63, 0.48, 11.39], [5.16, 6.8, 11.43], [8.57, 4.82, 12.18], [3.68, 4.45, 12.2], [1.12, 2.53, 12.21], [6.08, 2.87, 12.26], [7.66, 7.64, 12.59], [2.7, 7.3, 12.64], [5.27, 9.22, 12.65], [6.99, 0.05, 12.67], [3.53, 2.05, 13.47], [6.17, 5.29, 13.48], [4.95, 0.03, 13.52], [4.72, 7.3, 13.54], [4.84, 3.66, 13.84], [8.11, 6.05, 13.86], [1.6, 1.28, 13.88], [11.35, 8.43, 13.9], [8.06, 2.53, 14.21], [1.6, 4.8, 14.22], [9.52, 0.52, 14.27], [10.04, 6.82, 14.27], [3.64, 4.82, 15.08], [8.61, 4.45, 15.1], [6.05, 2.53, 15.11], [1.15, 2.87, 15.15], [2.73, 7.64, 15.49], [7.63, 7.3, 15.53], [10.19, 9.22, 15.54], [2.06, 0.05, 15.56], [8.46, 2.05, 16.37], [11.1, 5.29, 16.37], [0.02, 0.03, 16.42], [9.65, 7.3, 16.43], [9.77, 3.66, 16.74], [3.18, 6.05, 16.76], [6.53, 1.28, 16.78], [6.43, 8.43, 16.8], [3.14, 2.53, 17.1], [6.53, 4.8, 17.12], [4.59, 0.52, 17.17], [5.11, 6.82, 17.17], [8.57, 4.82, 17.97], [3.68, 4.45, 17.99], [1.12, 2.53, 18.01], [6.08, 2.87, 18.05], [7.66, 7.64, 18.38], [2.7, 7.3, 18.43], [5.27, 9.22, 18.44], [6.99, 0.05, 18.46], [3.53, 2.05, 19.26], [6.17, 5.29, 19.27], [4.95, 0.03, 19.31], [4.72, 7.3, 19.33], [4.84, 3.66, 19.64], [8.11, 6.05, 19.66], [1.6, 1.28, 19.67], [11.35, 8.43, 19.69], [8.06, 2.53, 20.0], [1.6, 4.8, 20.01], [9.52, 0.52, 20.06], [10.04, 6.82, 20.06], [3.64, 4.82, 20.87], [8.61, 4.45, 20.89], [6.05, 2.53, 20.9], [1.15, 2.87, 20.95], [2.66, 7.64, 21.31], [7.63, 7.28, 21.36], [10.17, 9.23, 21.34], [2.09, 0.08, 21.38], [8.45, 2.03, 22.14], [11.08, 5.28, 22.15], [0.04, 0.07, 22.22], [9.68, 7.28, 22.2], [9.77, 3.63, 22.52], [3.16, 6.07, 22.58], [6.5, 1.27, 22.6], [6.47, 8.46, 22.63], [3.15, 2.51, 22.78], [6.49, 4.82, 22.75], [4.6, 0.52, 22.99], [5.07, 6.91, 22.94], [8.51, 4.83, 23.62], [3.63, 4.46, 23.73], [1.11, 2.3, 23.54], [5.97, 2.94, 23.63], [7.51, 7.66, 24.33], [2.74, 7.21, 24.34], [5.37, 9.26, 24.35], [6.94, 0.16, 24.47], [3.4, 2.12, 24.98], [6.15, 5.3, 24.92], [4.72, 0.22, 25.3], [4.85, 7.32, 25.12], [4.85, 3.68, 25.21], [8.13, 6.0, 25.21], [1.43, 1.38, 25.35], [11.31, 8.35, 25.4], [8.06, 1.99, 25.87], [11.4, 5.05, 26.0], [9.54, 0.32, 25.46], [10.06, 6.66, 25.44], [4.3, 4.75, 27.05], [8.39, 4.74, 26.87], [5.79, 2.22, 26.2], [10.36, 3.07, 26.06], [8.27, 4.11, 38.08], [6.52, 2.78, 37.85], [5.8, 4.67, 37.65], [4.85, 2.73, 36.59], [6.44, 1.48, 36.32], [7.37, 3.35, 36.04], [5.76, 4.55, 34.91], [6.72, 6.43, 34.69], [5.57, 1.97, 34.41], [7.29, 3.21, 33.35], [6.62, 5.12, 33.06], [4.89, 3.83, 32.83], [5.51, 1.87, 31.7], [6.45, 3.73, 31.45], [5.77, 5.62, 31.17], [4.82, 3.71, 30.0], [6.38, 2.41, 29.85], [7.31, 4.28, 29.58], [5.72, 5.63, 28.44], [6.21, 0.87, 28.45], [5.54, 2.66, 27.99], [10.97, 7.29, 38.08], [9.22, 5.96, 37.85], [8.5, 7.85, 37.65], [7.55, 5.91, 36.59], [9.13, 4.66, 36.32], [10.07, 6.53, 36.04], [8.46, 7.73, 34.91], [6.25, 0.07, 34.69], [8.27, 5.15, 34.41], [9.98, 6.39, 33.35], [9.32, 8.3, 33.06], [7.58, 7.01, 32.83], [8.2, 5.02, 31.68], [9.18, 6.93, 31.47], [8.49, 8.82, 31.21], [7.5, 6.9, 30.19], [9.1, 5.68, 29.87], [10.0, 7.57, 29.58], [8.33, 8.66, 28.35], [8.67, 4.01, 27.99], [8.2, 6.19, 28.1], [0.65, 0.93, 38.08], [11.91, 9.14, 37.85], [8.03, 1.49, 37.65], [10.25, 9.09, 36.59], [11.83, 7.84, 36.32], [9.6, 0.17, 36.04], [7.99, 1.37, 34.91], [8.95, 3.25, 34.69], [10.97, 8.33, 34.41], [9.52, 0.03, 33.35], [8.85, 1.94, 33.06], [7.12, 0.65, 32.83], [10.91, 8.21, 31.7], [8.73, 0.58, 31.5], [8.05, 2.49, 31.19], [7.09, 0.52, 30.24], [11.81, 8.79, 29.8], [9.59, 1.1, 29.6], [7.91, 2.22, 28.5], [11.62, 7.47, 28.29], [10.92, 9.34, 28.02], [3.35, 4.11, 38.08], [1.59, 2.78, 37.85], [10.73, 4.67, 37.65], [9.78, 2.73, 36.59], [1.51, 1.48, 36.32], [2.44, 3.35, 36.04], [10.69, 4.55, 34.91], [11.65, 6.43, 34.69], [0.65, 1.97, 34.41], [2.36, 3.21, 33.35], [1.69, 5.12, 33.06], [9.81, 3.83, 32.83], [10.45, 1.88, 31.68], [1.52, 3.73, 31.41], [10.72, 5.63, 31.18], [9.73, 3.75, 30.0], [1.44, 2.43, 29.77], [2.44, 4.3, 29.52], [10.69, 5.61, 28.48], [1.31, 0.98, 28.3], [10.46, 2.86, 27.94], [6.04, 7.29, 38.08], [4.29, 5.96, 37.85], [3.57, 7.85, 37.65], [2.62, 5.91, 36.59], [4.21, 4.66, 36.32], [5.14, 6.53, 36.04], [3.53, 7.73, 34.91], [1.33, 0.07, 34.69], [3.34, 5.15, 34.41], [5.06, 6.39, 33.35], [4.39, 8.3, 33.06], [2.66, 7.01, 32.83], [3.26, 5.01, 31.67], [4.23, 6.91, 31.47], [3.57, 8.82, 31.2], [2.58, 6.89, 30.14], [4.15, 5.64, 29.82], [5.05, 7.55, 29.59], [3.44, 8.72, 28.32], [3.9, 3.97, 28.13], [3.26, 6.23, 27.97], [5.58, 0.93, 38.08], [6.99, 9.14, 37.85], [3.1, 1.49, 37.65], [5.32, 9.09, 36.59], [6.9, 7.84, 36.32], [4.67, 0.17, 36.04], [3.06, 1.37, 34.91], [4.02, 3.25, 34.69], [6.04, 8.33, 34.41], [4.59, 0.03, 33.35], [3.92, 1.94, 33.06], [2.19, 0.65, 32.83], [5.97, 8.21, 31.7], [3.77, 0.57, 31.5], [3.09, 2.48, 31.18], [2.14, 0.52, 30.16], [6.84, 8.77, 29.79], [4.6, 1.07, 29.64], [2.97, 2.21, 28.43], [6.66, 7.42, 28.33], [5.99, 9.29, 27.99]], "largest_force_eV_per_A": 0.041}, "notes_on_the_results": {"warnings": ["The crystals have begun to react or mix, and the values include that. These atoms have lost at least half of their shortest bonds to their own crystal, and are bonded to the other: 2 O of BiScO₃ (from Bi to B).", "Alone, the slab of BiScO₃ has rearranged, moving an atom of Bi by 1.4 Å. Its bare levels are that slab's, and the work is measured against it."]}, "run_times": ["structure search with the learned potential PET-MAD and D3 (266 atoms): 498 s on 16 vCPUs (Intel Xeon).", "r²SCAN+rVV10 potentials and edges of a bulk crystal in our DFT code (20 atoms): 12 s on 16 vCPUs (AMD EPYC).", "HSE06 band edges of a bulk crystal in our DFT code (20 atoms): 8 s on 60 vCPUs (AMD EPYC).", "r²SCAN+rVV10 relaxation of a slab in our DFT code, 3 runs (126 to 266 atoms): 124 to 1,019 s each on 16 vCPUs (AMD EPYC).", "r²SCAN+rVV10 single point of a slab in our DFT code (266 atoms): 520 s on 60 vCPUs (AMD EPYC).", "r²SCAN+rVV10 single point of a slab in our DFT code, 2 runs (126 to 140 atoms): 152 to 253 s each on 16 vCPUs (AMD EPYC, Intel Xeon)."]}